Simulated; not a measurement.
{"material": "Fm-3m Rh(110) on P-4m2 CdZnTe₂(100) [zincblende (110)]", "family": "metals on semiconductors and insulators", "design": {"substrate": "CdZnTe2", "film": "Rh", "fit": 1}, "method": "One abrupt interface between two stoichiometric slabs in vacuum, at 0 K, with the film strained to the substrate. Indices are on the axes of each space group's standard setting. Each crystal was relaxed beforehand in r²SCAN+rVV10 in VASP. The learned potential PET-MAD ranked its faces and endings, and with D3 chose the arrangement, and but for magnetic metals and some other magnets set the film's thinning and inner displacements and each slab's far face, which DFT holds as they are. r²SCAN+rVV10 in our DFT code (PAW, 480 eV, dipole correction) relaxed up to 6 Å on each side of the interface, and the same atoms of each slab alone, for up to three pairs of endings. The values are those of the pair with the highest work of separation less the cost of its two cuts, which is the potential's less what the bare slabs gain in DFT. Band edges are those of the unstrained bulk crystals in HSE06, plus any spin–orbit shift from r²SCAN in VASP, lined up by the atoms' potentials in each slab's middle, and followed to the interface along any field there.", "check_against_measurements": {"summary": "The barriers were compared with published measurements on 249 pairs, whatever face was measured and with a pair's two barriers related by its measured gap, and were 0.45 eV off for electrons and 0.53 for holes (root mean square), with the largest misses on wide gaps. Their differences between two substrates under one metal beat predicting none, though for electrons only narrowly without the gaps of over 5 eV, but those between two metals on one substrate didn't: they were 0.44 eV off against 0.38, though 70% of those measured at 0.2 eV or more had the right sign. The works were compared with those of 62 pairs, mostly from liquid drops on ceramics or glass and then raised by 28% (the median by which the solid metals' calculated surface energies exceed their liquids' measured surface tensions), and were 0.76 J/m² too high on average, most of all on nitrides, SiC and diamond, and their differences were worse than predicting none (1.04 against 0.54 J/m²). The dipole is unchecked. Where two metals' barriers were calculated to differ by 0.65 eV or more, the measured difference was typically a third of that, so a ranking of metals is the calculation's, and may not hold in real contacts. The 25 electron barriers that were calculated at 0.6 eV or less, with 1.5 eV or more for holes, were 0.5 eV too low on average. About a fifth of the library was added after this comparison: most of its magnets, ordered alloys and semimetals, every crystal of over 24 atoms, and those with Pr, Nd or a noble gas. Eleven electron barriers with those metals, seven of them Cr's, were then 0.77 eV off, or 0.43 without Cr on BN, which was 2.2 eV too low. Three more were stopped unfinished.", "properties": {"electron barrier": {"bar": "missed, with an error in a change of substrate of 0.63 eV, against a bar of 0.40 and 1.31 for predicting no change", "least_change_taken_as_resolved": "0.65 eV"}, "hole barrier": {"bar": "missed, with an error in a change of substrate of 0.80 eV, against a bar of 0.40 and 1.71 for predicting no change", "least_change_taken_as_resolved": "0.8 eV"}}, "failed": {"a barrier's change between two metals on one substrate": "an error of 0.44 eV, against a bar of 0.40 and 0.38 for predicting no change", "work of separation": "an error in a change of 1.04 J/m², against a bar of 0.45 and 0.54 for predicting no change"}}, "known_limit": "Against measurements of liquid metals on crystals with a gap, this method's works of separation did worse than predicting no change. They are those of ideal, clean faces, and can be many times the measured ones, above all on diamond, SiC and nitrides.", "warnings": ["Under this face, CdZnTe₂'s ordered cell has planes with unlike shares of Cd and Zn, where a random alloy's are alike. So its bare levels and the values belong to this ordering and ending, and needn't be the alloy's.", "CdZnTe₂ is a small ordered cell, which stands for a crystal whose mixed atoms are usually disordered. Its gap and band edges may differ from a random one's by a few tenths of an eV.", "Nothing tests how far the two crystals would react in time, or whether this interface could be grown. Other faces, endings or oxygen contents can give very different values."], "substrate": {"formula": "CdZnTe2", "space_group": "P-4m2", "lattice_lengths_A": [4.431, 4.431, 6.381], "face": "(100)", "cells_in_the_ending": 1, "outer_planes_before_relaxing": "ZnTe, CdTe at 2.2 Å", "on_the_relaxed_bare_face": "each element's outermost atom lies at a depth of 0.0 Å for Te, 0.8 Å for Zn and 2.3 Å for Cd", "hse06_gap_eV": 1.53, "r2scan_rvv10_gap_without_spin_orbit_coupling_eV": 1.36, "spin_orbit_coupling_included": true, "bare_ionisation_energy_eV": 5.42, "bare_electron_affinity_eV": 3.89}, "film": {"formula": "Rh", "space_group": "Fm-3m", "lattice_lengths_A": [3.795, 3.795, 3.795], "face": "(110)", "cells_in_the_ending": 1, "outer_planes_before_relaxing": "Rh, Rh at 1.3 Å, Rh at 2.7 Å", "note": "The lattice lengths are the unstrained crystal's, and the bare levels the strained film's.", "bare_work_function_eV": 4.74}, "fit": "3 cells of Rh(110) on 1 of CdZnTe₂(100), with [1-1-2] along [010], in 28.3 Å² and 47 atoms; the film is strained by −2.9% and −4.7% in the plane and +3.5% along its normal", "values": {"electron_barrier_eV": 0.57, "hole_barrier_eV": 0.96, "work_of_separation_J_per_m2": 2.47, "shortest_distance_across_A": 2.53, "interface_dipole_eV": 0.29}, "standard_errors": {}, "definitions": {"electron_barrier_eV": "The substrate's conduction edge less the Fermi level.", "hole_barrier_eV": "The Fermi level less the substrate's valence edge.", "work_of_separation_J_per_m2": "The energy to part the interface into two relaxed slabs, with the film still strained.", "shortest_distance_across_A": "The shortest distance between an atom of the substrate and one of the film.", "interface_dipole_eV": "How far joining raises the film's levels against the substrate's, from where a common vacuum level puts them."}, "search": ["the learned potential PET-MAD, with D3's dispersion, relaxed 32 placings of 2 pairs of endings, and has a work of separation of 2.40 J/m² for this one", "CdZnTe₂ ends, before relaxing and in one cell of its face, in ZnTe, CdTe at 2.2 Å", "CdZnTe₂'s indices are on its ordered cell's axes, and its (100) is the (110) face of its parent zincblende"], "other_endings": ["in the same DFT with CdZnTe₂ ending in CdTe, ZnTe at 2.2 Å, which ranks 0.11 J/m² behind: electron barrier 0.46 eV, hole barrier 1.07 eV, dipole +0.50 eV and work of separation 2.36 J/m², with a bare ionisation energy of 5.32 eV for CdZnTe₂ and Rh–Te nearest across (its joined cell's furthest atom, of Cd, moved 0.72 Å)"], "bonding": "shortest distance across 2.53 Å (Rh–Zn, the film's atom first); contacts within 1.17 times their covalent radii and 0.7 Å of both atoms' shortest: Rh–Zn 17.7 per nm² at 2.53–2.73 Å, Rh–Te 17.7 per nm² at 2.60–2.97 Å", "structure": {"cell_A": [[4.431, 0.0, 0.0], [0.0, 6.381, 0.0], [0.0, 0.0, 46.08]], "symbols": "Cd Te Zn Te Cd Te Zn Te Cd Te Zn Te Cd Te Zn Te Cd Te Zn Te Rh Rh Rh Rh Rh Rh Rh Rh Rh Rh Rh Rh Rh Rh Rh Rh Rh Rh Rh Rh Rh Rh Rh Rh Rh Rh Rh", "substrate_atoms": 20, "positions_from_the_learned_potential_A": [[4.43, 5.92, 7.42], [2.21, 4.46, 6.7], [2.21, 3.23, 9.01], [4.43, 1.75, 9.07], [0.0, 0.0, 11.27], [2.22, 4.65, 11.27], [2.22, 3.19, 13.49], [0.0, 1.73, 13.49], [0.0, 0.0, 15.7], [2.22, 4.65, 15.7], [2.22, 3.19, 17.92], [0.0, 1.73, 17.92], [0.0, 0.0, 20.13], [2.22, 4.65, 20.13], [2.21, 3.18, 22.32], [4.42, 1.73, 22.35], [0.02, 6.29, 24.45], [2.23, 4.6, 24.56], [1.82, 3.92, 27.1], [0.17, 1.49, 26.88], [1.0, 5.9, 39.38], [3.21, 5.9, 38.09], [2.47, 1.65, 36.69], [3.21, 5.9, 35.29], [0.99, 5.9, 33.95], [3.21, 5.9, 32.58], [0.99, 5.9, 31.17], [3.21, 5.89, 29.76], [0.97, 5.91, 28.44], [2.47, 1.65, 39.38], [0.26, 1.65, 38.09], [3.95, 3.78, 36.69], [0.26, 1.65, 35.29], [2.47, 1.65, 33.95], [0.25, 1.65, 32.58], [2.46, 1.64, 31.21], [0.23, 1.66, 29.86], [2.43, 1.66, 28.32], [3.95, 3.77, 39.38], [1.73, 3.77, 38.09], [0.99, 5.9, 36.69], [1.73, 3.78, 35.29], [3.95, 3.78, 33.95], [1.74, 3.78, 32.57], [3.95, 3.79, 31.18], [1.76, 3.78, 29.82], [4.0, 3.75, 28.38]], "relaxed_positions_A": [[4.43, 5.92, 7.42], [2.21, 4.46, 6.7], [2.21, 3.23, 9.01], [4.43, 1.75, 9.07], [0.0, 0.0, 11.27], [2.22, 4.65, 11.27], [2.22, 3.19, 13.49], [0.0, 1.73, 13.49], [0.0, 0.0, 15.7], [2.22, 4.65, 15.7], [2.22, 3.19, 17.92], [0.0, 1.73, 17.92], [0.0, 0.0, 20.13], [2.22, 4.65, 20.13], [2.2, 3.18, 22.33], [4.42, 1.73, 22.34], [0.02, 6.3, 24.46], [2.23, 4.61, 24.56], [1.84, 3.96, 27.12], [0.17, 1.47, 26.92], [1.0, 5.89, 39.42], [3.21, 5.89, 38.13], [2.47, 1.64, 36.73], [3.21, 5.9, 35.33], [1.0, 5.9, 33.99], [3.21, 5.9, 32.6], [0.99, 5.9, 31.21], [3.2, 5.88, 29.78], [0.97, 5.9, 28.49], [2.47, 1.64, 39.42], [0.26, 1.64, 38.13], [3.95, 3.77, 36.73], [0.26, 1.64, 35.33], [2.47, 1.64, 33.99], [0.25, 1.64, 32.6], [2.46, 1.63, 31.25], [0.24, 1.65, 29.88], [2.43, 1.65, 28.35], [3.95, 3.77, 39.42], [1.73, 3.77, 38.13], [0.99, 5.9, 36.73], [1.73, 3.77, 35.33], [3.95, 3.77, 33.99], [1.74, 3.77, 32.6], [3.96, 3.77, 31.22], [1.76, 3.77, 29.84], [4.0, 3.74, 28.42]], "largest_force_eV_per_A": 0.01}, "run_times": ["structure search with the learned potential PET-MAD and D3 (47 atoms): 108 s on 16 vCPUs (Intel Xeon).", "r²SCAN+rVV10 potentials and edges of a bulk crystal in our DFT code (4 atoms): 5 s on 16 vCPUs (AMD EPYC).", "HSE06 band edges of a bulk crystal in our DFT code (4 atoms): 8 s on 16 vCPUs (AMD EPYC).", "r²SCAN+rVV10 relaxation of a slab in our DFT code, 5 runs (20 to 47 atoms): 31 to 515 s each on 16 vCPUs (AMD EPYC, Intel Xeon).", "r²SCAN+rVV10 single point of a slab in our DFT code, 5 runs (20 to 47 atoms): 45 to 239 s each on 16 vCPUs (Intel Xeon)."]}